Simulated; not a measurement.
{"series": "The ideal strength of fcc crystals in compression along [1 0 0]", "what_changes": "the crystal", "about": "These values are gathered from the members' own records, and the series may have further members that aren't given here. A pair of members is compared in the methods that have both. The methods disagree on it if two put it in opposite orders, each by more than any stated margin, and it's otherwise too close to tell if one is within that margin. Signs are counted likewise. A percentage is null where the mean size is within the margin. Agreement between methods doesn't show that they're right.", "quantities": [{"quantity": "the peak stress, in GPa", "methods_and_checks": ["The ideal strength is the first peak of the true stress against the engineering strain, along a path that keeps the cell's periodicity and the symmetry that the load leaves. It is an upper bound for a crystal with no defects, and real ones usually fail far below it. Each functional followed its own path in VASP 6.6.1 (a patched build). Values of this sort haven't been checked against measurements."], "members": [{"member": "fcc Al", "r2SCAN": 9.4, "PBEsol": 8.27, "RPBE": 7.86}, {"member": "fcc Cu", "r2SCAN": 3.7, "PBEsol": 3.93, "RPBE": 3.14}, {"member": "fcc Ru", "note": "In r²SCAN the path becomes unstable at about 8.3% strain and 33.7 GPa, which is 69% of its highest stress, by a soft phonon at q = (0.5, 0.5, -0.5). Beyond that the crystal would leave this path. It may fail there, or turn into a less symmetric form that carries more, which wasn't followed. At the highest stress, r²SCAN has a state with moments of up to 0.35 μB that is 2.0 meV an atom lower. On the same structure its stress is about 39.8 GPa, against 48.9 without spin.", "r2SCAN": 48.9, "PBEsol": 50.4, "RPBE": 44.4}, {"member": "fcc Rh", "note": "In r²SCAN the path becomes unstable at about 10.6% strain and 30.2 GPa, which is 96% of its highest stress, by a soft phonon at q = (0, 1, 0). Beyond that the crystal would leave this path. It may fail there, or turn into a less symmetric form that carries more, which wasn't followed.", "r2SCAN": 31.5, "PBEsol": 33.9, "RPBE": 28.1}, {"member": "fcc Ir", "note": "In r²SCAN the path becomes unstable at about 9.3% strain and 46.1 GPa, which is 80% of its highest stress, by a soft phonon at q = (0, 1, 0). Beyond that the crystal would leave this path. It may fail there, or turn into a less symmetric form that carries more, which wasn't followed.", "r2SCAN": 57.3, "PBEsol": 57.7, "RPBE": 50.9}], "agreement": {"margin": 0.2, "all methods": {"on_each_member's_sign": {"agree": 5, "disagree": 0}, "on_each_pair's_order": {"agree": 10, "disagree": 0}}, "PBEsol against r2SCAN": {"on_each_member's_sign": {"agree": 5, "disagree": 0}, "on_each_pair's_order": {"agree": 10, "disagree": 0}, "mean_difference": 0.68, "mean_absolute_difference_as_percent_of_the_mean_size": 3.8, "mean_absolute_difference_in_changes_between_members_as_percent_of_their_mean_size": 5.7}, "RPBE against r2SCAN": {"on_each_member's_sign": {"agree": 5, "disagree": 0}, "on_each_pair's_order": {"agree": 10, "disagree": 0}, "mean_difference": -3.28, "mean_absolute_difference_as_percent_of_the_mean_size": 10.9, "mean_absolute_difference_in_changes_between_members_as_percent_of_their_mean_size": 10.0}}}, {"quantity": "the strain at the peak, in per cent", "methods_and_checks": ["The ideal strength is the first peak of the true stress against the engineering strain, along a path that keeps the cell's periodicity and the symmetry that the load leaves. It is an upper bound for a crystal with no defects, and real ones usually fail far below it. Each functional followed its own path in VASP 6.6.1 (a patched build). Values of this sort haven't been checked against measurements."], "members": [{"member": "fcc Al", "r2SCAN": 11.2, "PBEsol": 11.3, "RPBE": 11.3}, {"member": "fcc Cu", "r2SCAN": 8.6, "PBEsol": 8.6, "RPBE": 8.8}, {"member": "fcc Ru", "note": "In r²SCAN the path becomes unstable at about 8.3% strain and 33.7 GPa, which is 69% of its highest stress, by a soft phonon at q = (0.5, 0.5, -0.5). Beyond that the crystal would leave this path. It may fail there, or turn into a less symmetric form that carries more, which wasn't followed. At the highest stress, r²SCAN has a state with moments of up to 0.35 μB that is 2.0 meV an atom lower. On the same structure its stress is about 39.8 GPa, against 48.9 without spin.", "r2SCAN": 14.5, "PBEsol": 15.0, "RPBE": 14.5}, {"member": "fcc Rh", "note": "In r²SCAN the path becomes unstable at about 10.6% strain and 30.2 GPa, which is 96% of its highest stress, by a soft phonon at q = (0, 1, 0). Beyond that the crystal would leave this path. It may fail there, or turn into a less symmetric form that carries more, which wasn't followed.", "r2SCAN": 12.0, "PBEsol": 12.0, "RPBE": 12.5}, {"member": "fcc Ir", "note": "In r²SCAN the path becomes unstable at about 9.3% strain and 46.1 GPa, which is 80% of its highest stress, by a soft phonon at q = (0, 1, 0). Beyond that the crystal would leave this path. It may fail there, or turn into a less symmetric form that carries more, which wasn't followed.", "r2SCAN": 14.0, "PBEsol": 14.0, "RPBE": 14.0}], "agreement": {"margin": 2.0, "all methods": {"on_each_member's_sign": {"agree": 5, "disagree": 0}, "on_each_pair's_order": {"agree": 6, "disagree": 0, "too_close_to_tell": 4}}, "PBEsol against r2SCAN": {"on_each_member's_sign": {"agree": 5, "disagree": 0}, "on_each_pair's_order": {"agree": 7, "disagree": 0, "too_close_to_tell": 3}, "mean_difference": 0.12, "mean_absolute_difference_as_percent_of_the_mean_size": 1.0, "mean_absolute_difference_in_changes_between_members_as_percent_of_their_mean_size": 7.5}, "RPBE against r2SCAN": {"on_each_member's_sign": {"agree": 5, "disagree": 0}, "on_each_pair's_order": {"agree": 6, "disagree": 0, "too_close_to_tell": 4}, "mean_difference": 0.16, "mean_absolute_difference_as_percent_of_the_mean_size": 1.3, "mean_absolute_difference_in_changes_between_members_as_percent_of_their_mean_size": 8.2}}}]}